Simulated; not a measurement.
{"property": "ideal shear strength", "host": "BAs", "host_structure": "zinc-blende", "load": "shear on (1 1 1) along [1 -1 0]", "series": ["Ideal strengths of zinc-blende BAs", "The ideal strength of zinc-blende crystals in shear on (1 1 1) along [1 -1 0]"], "definition": "The crystal's (1 1 1) planes, whose normal is z, are sheared evenly towards [1 -1 0], which is x, with its atoms and the other five stresses relaxed. The ideal strength is the first peak of the true stress against the engineering strain, along a path that keeps the cell's periodicity and the symmetry that the load leaves. It is an upper bound for a crystal with no defects, and real ones usually fail far below it.", "method": "r²SCAN, PBEsol and RPBE each relaxed the crystal and followed its own path, in VASP 6.6.1 (a patched build), in a cell of 2 atoms with 10,648 k-points and Gaussian smearing of 0.1 eV. All values are from plane waves to 600 eV and the PAW datasets B_GW and As_d. Stresses were corrected for the basis's Pulay stress. An optimiser of ours relaxed whatever the load's symmetry leaves free, until what was left should change the stress by about 1% or 0.02 GPa, though a point, even the peak, can be some 6% high where the crystal is about to give way. The highest point was then nudged, within that symmetry, and relaxed again more tightly. A fall of under 2% or 0.03 GPa isn't counted as a peak. The peak is the highest calculated point, so its strain can be off by half a step, and its stress can be about 2% low. HSE06 is a single point at r²SCAN's peak, on 216 k-points. Its stress is the slope of its energy along that path, with r²SCAN's change to the finer mesh added, so it only estimates its own peak. The runs had no spin, and at the highest stress a start from parallel moments found no lower state. r²SCAN's path was tested near its highest stress, and further back if it was unstable there. The test took the phonons by finite displacements (Phonopy), at the 16 wavevectors of a supercell of 32 atoms with 96 k-points, and long waves in every direction from the elastic constants under that stress. It misses instabilities at other wavevectors, and any that has healed by that strain. Wavevectors are in the conventional cell's reciprocal vectors. Gaps are those on the k-mesh. There is no spin–orbit coupling, zero-point motion or temperature.", "known_errors": "On the cases calculated so far, the main method missed its check against published measurements, most of them taken from abstracts or at second hand: a crystal's lowest limit in shear differed from the stress at an indenter's first pop-in by 38% (1.9 GPa) at the median of 22 crystals, and was the higher in 12, and the order was right in 83% of the pairs whose measurements differ by over 30%. In a sample of cases, a finer k-mesh with less smearing moved most peaks by under 1%, but several metals' by up to 7%. Where a curve pauses, the mesh can also decide whether that pause counts as the first peak, and so change the value severalfold. Single points in a second code, our DFT code, on the same structures gave most peak stresses within 2%, and all over 1 GPa within 6%. Where PBEsol's peak was estimated in the same way as HSE06's, as a test, it missed that functional's own by 1% at the median, but by over 10% in a few cases.", "peak_stress_GPa": {"r2SCAN": 22.7, "PBEsol": 20.1, "RPBE": 20.0, "HSE06": 24.2}, "agreement": "The methods span 4.2 GPa, or 19% of their mean size.", "strain_at_the_peak_percent": {"r2SCAN": 31.5, "PBEsol": 31.5, "RPBE": 28.0}, "how_the_path_ends": {"r2SCAN, PBEsol and RPBE": "The stress passes through a smooth peak."}, "earlier_instability": "In r²SCAN no tested phonon or long wave is clearly unstable at a strain of 28.0%, where the stress is 99% of its highest.", "peak_stress_over_modulus_under_this_load_r2SCAN": 0.185, "unstrained_crystal": {"space_group": "F-43m (216)", "conventional_cell_to_which_the_indices_refer": {"r2SCAN": {"a_ang": 4.786}, "PBEsol": {"a_ang": 4.767}, "RPBE": {"a_ang": 4.839}}, "modulus_under_this_load_from_the_elastic_constants_r2SCAN_GPa": 123, "the_same_from_a_parabola_through_the_path's_first_three_points_r2SCAN_GPa": 123, "structure_r2SCAN": {"cell_ang": [[-1.692, -0.977, 2.763], [1.692, -0.977, 2.763], [0.0, 1.954, 2.763]], "atoms_ang": ["B 0.000 0.000 0.000", "As 0.000 0.000 2.072"]}}, "path_r2SCAN": {"columns": ["strain_percent", "stress_GPa", "energy_meV_per_atom", "volume_change_percent", "strain_along_z_percent", "the_B–As_bond_that_stretches_most_ang", "gap_eV"], "rows": ["0.0 | 0.0 | 0.0 | 0.0 | 0.0 | 2.072 | 1.37", "1.4 | 1.72 | 1.0 | 0.0 | 0.0 | 2.073 | 1.21", "3.5 | 4.27 | 6.4 | 0.0 | 0.1 | 2.074 | 0.96", "7.0 | 8.41 | 25.5 | 0.1 | 0.2 | 2.079 | 0.53", "10.5 | 12.3 | 56.7 | 0.1 | 0.4 | 2.087 | 0.08", "14.0 | 15.6 | 99.0 | 0.2 | 0.7 | 2.099 | 0.0", "17.5 | 18.1 | 150.3 | 0.1 | 1.0 | 2.113 | 0.0", "21.0 | 20.1 | 208.8 | 0.0 | 1.2 | 2.129 | 0.0", "24.5 | 21.5 | 273.0 | -0.2 | 1.4 | 2.148 | 0.0", "28.0 | 22.5 | 341.1 | -0.4 | 1.5 | 2.169 | 0.0", "31.5 | 22.7 | 409.8 | -0.6 | 1.7 | 2.2 | 0.0", "35.0 | 22.3 | 478.1 | -0.7 | 2.0 | 2.239 | 0.0", "38.5 | 20.8 | 541.5 | -0.4 | 2.5 | 2.308 | 0.0"]}, "tests_of_stability_r2SCAN": {"columns": ["strain_percent", "lowest_phonon", "stiffness_of_the_softest_long_wave_GPa"], "rows": ["28.0 | 3.94 THz at q = (0, 0.5, 0.5) | 11.5"]}, "path_PBEsol_strain_percent_and_stress_GPa": "0.0 0.0; 1.4 1.62; 3.5 4.01; 7.0 7.89; 10.5 11.4; 14.0 14.2; 17.5 16.4; 21.0 18.0; 24.5 19.2; 28.0 19.9; 31.5 20.1; 35.0 19.8; 38.5 19.1", "path_RPBE_strain_percent_and_stress_GPa": "0.0 0.0; 1.4 1.56; 3.5 3.86; 7.0 7.6; 10.5 11.1; 14.0 14.1; 17.5 16.3; 21.0 18.0; 24.5 19.3; 28.0 20.0; 29.8 20.0; 31.5 20.0; 35.0 19.4", "at_the_highest_stress_r2SCAN": {"space_group": "P1 (1)", "stresses_xx_yy_zz_yz_xz_xy_GPa_tension_positive": [0.0, 0.0, -0.01, 0.0, 22.7, 0.0], "bonds_in_the_cell_with_their_lengths_unstrained_and_here_ang": ["1 B–As: 2.07 to 2.20", "1 B–As: 2.07 to 2.16", "1 B–As: 2.07 to 2.06", "1 B–As: 2.07 to 2.02"], "structure": {"cell_ang": [[-0.816, -1.256, 2.81], [2.468, -1.256, 2.81], [0.96, 1.696, 2.81]], "atoms_ang": ["B -0.042 0.003 0.023", "As 0.695 -0.207 2.085"]}}, "gaps_there_on_HSE06's_mesh_eV": {"HSE06": 0.0, "r2SCAN": 0.0}, "run_times": ["r²SCAN relaxation of the crystal, in VASP (2 atoms): 215 s on 16 vCPUs (AMD EPYC).", "r²SCAN relaxations along the path, in VASP, 8 runs (2 atoms): 1,216 to 2,257 s each on 16 vCPUs (AMD EPYC, Intel Xeon).", "r²SCAN single point at the peak, and a trial of moments, in VASP (2 atoms): 2,050 s on 16 vCPUs (AMD EPYC).", "HSE06 single point at the peak, in VASP (2 atoms): 337 s on 32 vCPUs (AMD EPYC).", "r²SCAN single point at the peak, in VASP (2 atoms): 14 s on 16 vCPUs (AMD EPYC).", "r²SCAN phonons and stiffness of the unstrained crystal, in VASP (32 atoms): 1,911 s on 32 vCPUs (AMD EPYC).", "r²SCAN phonons and stiffness of the strained crystal, in VASP (32 atoms): 11,019 s on 32 vCPUs (AMD EPYC).", "PBEsol relaxation of the crystal, in VASP (2 atoms): 19 s on 16 vCPUs (Intel Xeon).", "PBEsol relaxations along the path, in VASP, 4 runs (2 atoms): 1,263 to 1,506 s each on 16 vCPUs (AMD EPYC).", "RPBE relaxation of the crystal, in VASP (2 atoms): 25 s on 16 vCPUs (AMD EPYC).", "RPBE relaxations along the path, in VASP, 4 runs (2 atoms): 1,370 to 1,841 s each on 16 vCPUs (AMD EPYC, Intel Xeon)."]}